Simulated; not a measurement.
{"property": "local vibrational modes of a defect", "host": "3C-SiC", "formula": "SiC", "defect": "Al on a site of Si paired with B on a site of Si", "symbol": "Al_Si–B_Si", "charge": "0", "space_group_of_the_host": "F-43m", "series": ["Local modes of B on a site of Si paired with another defect, in 3C-SiC", "Local modes of Al_Si–B_Si in 3C-SiC, by charge", "Local modes of Al_Si–B_Si(0) across hosts"], "method": "Every value is calculated by DFT, and not measured, in the plane-wave PAW program VASP 6.6.1, and is in the meta-GGA r²SCAN unless it's under another method's name. The cell has 90 sites, on the lattice of r²SCAN in our DFT code, with one mean-value k-point, a cutoff of 500 eV and the PAW files Al, B_GW, C_GW_new and Si. Each run began with a rough one in PBEsol. The form and spin that it starts from were the lowest at this charge in HSE06, in a search of many sites, shapes and spins in our DFT code, on an earlier build, in which this charge is stable for some Fermi levels. That leaves out states whose carrier spreads into the host's bands. Such a search misses a lower form in about 4% of cases. r²SCAN relaxed that start, and moved the light atom (B#1) by ±0.02 Å along three axes. The other force constants began as the perfect supercell's in r²SCAN, with guessed springs for new bonds. Those that a local mode needs were then calculated, by further moves along it, until at least 95% of it lay along calculated moves. That analysis is by our own code. To compare methods, the screened hybrid HSE06 and the GGAs PBEsol and RPBE were each set to relax the defect in that cell, and to move it there along the highest of those modes, up to three (only the highest of a degenerate set), allowing for a small change in their shape. All keep that one lattice. Each method's own would change its values. There is no dispersion term, spin–orbit coupling, temperature or zero-point expansion of the lattice.", "lab_check": "For modes of heavier atoms, r²SCAN passed a check against 45 measured lines in semiconductors, with none in an oxide. It found no mode for one. Its harmonic values of the rest were 2.0% off on average and 9% at worst, and its changes between defects in one host were 8% off, with the right sign in 269 of the 270 that were over 3%. HSE06 was about 2% off, and PBEsol and RPBE 3 to 4% too low. Over both H and heavier atoms, 45 isotope shifts were 4.6% off. Most of the measured lines were read in abstracts, reviews and tables, and no mode in a gap of the host's bands was among them.", "known_error": "In 95 defects in oxides, nitrides and other crystals with wide gaps, a cell of about twice this size changed local modes by 0.5% on average and 2.6% at most, but for one that relaxed otherwise. A 2×2×2 k-mesh changed those of about 120 defects by 0.2% on average and 3% at most. Harder PAW files at 950 eV changed 115 defects' modes by 0.5% on average and 7% at most. Moving every atom changed three defects' by at most 0.2%. A mode near a band's edge can count as local in one cell and not in another, and one can be missed if it's weakly localised, above all in a gap, or if it lies mostly on a displaced neighbour. Under 1,000 cm⁻¹ HSE06's values, which come from its forces, are now and then rough. ", "definitions": "A local mode here lies outside the perfect crystal's phonon bands (over 1% above their top, or in a gap and 2.5% clear of them), and has at least 30% of its kinetic energy on the light atoms and their neighbours. The defect's other atoms may have modes of their own, which are given apart, and only where they were calculated and lie over 2% above the bands. The point group is that of the atoms within about 3 Å of the defect, to 0.05 Å. Modes that it makes degenerate are given as one, at their mean, since the cell's shape and its k-points can split them, and can lower the point group too. Wavenumbers are harmonic unless they're called anharmonic, and are for each element's commonest isotope. Whether a mode shows in infrared absorption or Raman scattering isn't calculated. A light atom's force constants and own wavenumbers are with every other atom held, along its three principal axes, and aren't lines of a spectrum. Its quartiles are those of the wavenumbers among which its kinetic energy along that axis is shared once all atoms move. Inside the host's bands these are rough, since they rest mostly on the perfect crystal's force constants, and are no sharp lines. A small v is a vacancy.", "structure_in_r²SCAN": {"shape": "One B lies 0.33 Å from a 4-fold site of Si, with 3 C at 1.62 to 1.67 Å. One Al lies on a 4-fold site of Si, with 4 C at 1.95 to 2.11 Å. Those two atoms are 2.82 Å apart.", "point_group": "Cs", "atoms_Å": {"B#1": "0.000 0.000 0.000", "C#2": "0.713 -0.710 -1.270", "C#3": "-1.175 -0.840 0.829", "C#4": "0.842 1.184 0.827", "Al#5": "1.989 -1.992 -0.175"}, "largest_force_left_eV/Å": 0.008}, "electrons_in_r²SCAN": {"net_spin_μB": 0, "least_gap_within_one_spin_at_the_k_point_eV": 0.44, "energies_of_other_net_spins_above_it_unrelaxed_eV": {"2 μB": 0.31}}, "top_of_the_host's_phonon_bands_in_r²SCAN": "965 cm⁻¹, from the force constants of a perfect cell of 216 sites. Those lack the long-range field of the longest longitudinal optical waves, which may lie higher, or in a gap. Without that field a gap among the optical bands can also close, and a mode in it then isn't listed.", "local_modes": [{"r²SCAN_wavenumber_cm⁻¹": 701, "degeneracy": 1, "lies": "in the gap between the host's phonon bands, from 644 to 743 cm⁻¹", "motion": "It's mostly a motion of other atoms, with under a tenth of its kinetic energy on B#1.", "shares_of_its_kinetic_energy": {"C#4": 0.36, "C#3": 0.26, "B#1": 0.08}, "moves_for_a_longest_of_1": {"B#1": "-0.34 -0.33 -0.06", "C#2": "-0.09 -0.15 0.00", "C#3": "-0.46 0.43 -0.57", "C#4": "0.53 -0.48 0.70", "Al#5": "-0.03 -0.05 -0.02"}, "changes_of_bonds_with_those_moves": {"B#1–C#3": -0.56, "B#1–C#4": 0.71}, "isotopes_in_r²SCAN": [{"change": "¹⁰B in place of ¹¹B at B#1", "wavenumber_cm⁻¹": 703, "shift_cm⁻¹": 2.5}], "by_method_cm⁻¹": {"r²SCAN": 701, "HSE06": 709, "PBEsol": 698, "RPBE": 701, "r²SCAN with harder PAW files at 950 eV": 701}, "methods'_range_as_%_of_their_mean": 1.6}], "light_atoms_in_r²SCAN": [{"atom": "B#1", "neighbours_Å": {"C#2": 1.62, "C#3": 1.665, "C#4": 1.672}, "principal_axes": [{"axis": "-0.54 0.20 0.82", "force_constant_eV/Å²": 21.7, "own_wavenumber_cm⁻¹": 733, "quartiles_cm⁻¹": [500, 760, 930]}, {"axis": "0.59 0.79 0.19", "force_constant_eV/Å²": 20.0, "own_wavenumber_cm⁻¹": 703, "quartiles_cm⁻¹": [550, 700, 820]}, {"axis": "0.61 -0.58 0.54", "force_constant_eV/Å²": 10.1, "own_wavenumber_cm⁻¹": 499, "quartiles_cm⁻¹": [360, 500, 580]}]}], "bonds_by_method_Å": {"mean from B#1 to C#2, C#3 and C#4": {"r²SCAN": 1.652, "HSE06": 1.642, "PBEsol": 1.67, "RPBE": 1.665, "r²SCAN with harder PAW files at 950 eV": 1.651}}, "host_crystal": {"primitive_cell_Å": ["2.1783 -2.1783 0.0000", "-2.1783 0.0000 -2.1783", "2.1783 2.1783 0.0000"], "supercell_matrices": {"90 sites": [[1, 2, 4], [-1, 3, 1], [-4, -3, -2]]}}, "run_times": ["r²SCAN relaxation, force constants and local modes, in VASP, in the small cell (90 atoms): 2,403 s on 16 vCPUs (AMD EPYC).", "HSE06 relaxation and displacements, in VASP, in the small cell (90 atoms): 882 s on 16 vCPUs (Intel Xeon).", "PBEsol relaxation and displacements, in VASP, in the small cell (90 atoms): 234 s on 16 vCPUs (AMD EPYC).", "RPBE relaxation and displacements, in VASP, in the small cell (90 atoms): 296 s on 16 vCPUs (AMD EPYC).", "r²SCAN relaxation and displacements, in VASP, in the small cell, with harder PAW files at 950 eV (90 atoms): 3,248 s on 16 vCPUs (AMD EPYC).", "r²SCAN single point at another spin, in VASP, in the small cell (90 atoms): 78 s on 16 vCPUs (Intel Xeon)."]}